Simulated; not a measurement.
{"formula": "Ca6NiN5", "space_group": "P6_3/mcm", "property": "Bader charges", "method": {"name": "r²SCAN, with Bader's analysis of the density", "program": "our DFT code", "known_error": "In our tests on over 100 crystals, our DFT code's and VASP's mean charges of an element differed by 0.01 e in the median, and by about 0.3 e at most, in perchlorates, where our DFT code's match a calculation with all the electrons."}, "notes": ["Sites are numbered by element in the order of the structure's list, and are given only where an element's atoms differ by 0.05 e or more.", "A Bader charge is not an oxidation state: in a salt it's usually smaller, and in an alloy it also counts how the atoms share the space.", "Our own script averages the atoms' charges, and gives any maximum of the density on a bond between two like atoms of a non-metal or metalloid to those atoms.", "The remaining notes are on the crystal's structure and ground state.", "r²SCAN can choose the wrong magnetic order, or give one to a crystal that really has none."], "caution": "The crystal's structure or ground state is in some doubt; see the notes after the results.", "structure": {"cell": {"a": 6.166, "c": 12.215}, "sites": [["Ca", "12k", 0.3944, 0, 0.1208], ["Ni", "2a", 0, 0, 0.25], ["N", "4d", "1/3", "2/3", 0], ["N", "6g", 0.7101, 0, 0.25]], "relaxed_in": "r²SCAN", "starting_structure": "a guess, made by putting other elements into another crystal's structure, and relaxing or resizing it with learned potentials"}, "values": {"mean_charges_e": {"Ca": 1.42, "Ni": 0.51, "N": -1.8}, "charges_of_unlike_sites_e": {"N1": -2.04, "N2": -1.65}, "mean_basin_volumes_Å3": {"Ca": 13.7, "Ni": 16.9, "N": 20.4}}, "ground_state": {"method": "r²SCAN", "program": "our DFT code", "energy_above_hull_meV_per_atom": 49, "magnetic_order": "antiferromagnetic"}, "notes_on_the_results": {"notes": ["The remaining notes are on the crystal's structure and ground state.", "In its magnetic order, a distortion strains the crystal by up to 0.7% and shifts atoms by up to 0.07 Å, which is averaged out in the structure that is given.", "Without a U, the gap in r²SCAN of a compound with moments on an open d shell can be several times too narrow."]}, "run_times": {"this_property": ["Our DFT code, r²SCAN single point with Bader charges (48 atoms, 72 k-points, spin-polarised): 2.9 min on 16 vCPUs (AMD EPYC)."]}}